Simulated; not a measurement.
{"formula": "CsAgS4", "space_group": "P2_12_12_1", "property": "orbital make-up of the electronic states", "method": {"name": "r²SCAN+rVV10, with Löwdin's projections of the states", "program": "our DFT code", "known_error": "In our tests on 61 crystals, our DFT code and VASP agreed within 0.05 eV on a centre and 1 point on a share nine times in ten, but another choice of orbitals often changes a share by 10 to 60% of itself, and typically moves a centre by 0.1 eV, or by 0.3 for an early metal's d and 0.7 for a metal's p."}, "notes": ["Our DFT code projects the states on free atoms' orbitals, made orthogonal by Löwdin's method, and our own script averages over energy, so counts and shares are approximate.", "A shell's centre is the mean energy of the middle 80% of its filled states, over all its element's atoms, and its marks are the means around their 10% and 90% points. Its count includes its share of the bonds, so a formally empty shell has one too.", "Energies are from the valence-band top, and states are counted down to −12 eV, or −17 for Cs 5p and S 3p. A shell may have gaps between its marks, so its centre is a mean and needn't be a level. Weight in a distant band can pull a mark far out, and the centre too.", "The shares of the highest filled and the lowest empty state are means over any states that are degenerate with them. Those within 0.3 eV can differ, since a flatter band nearby can outweigh that state.", "The rest of the states lies in shells that aren't named, such as most elements' outer s, or in no orbital, as between the atoms. Most metals' empty p shells aren't projected on, so their neighbours' counts and shares take in part of that weight.", "The empty d shell of Cs isn't projected on, so the other atoms' shares take in part of that weight.", "These states are calculated without spin–orbit coupling, which would split Cs 5p.", "The remaining notes are on the crystal's structure and ground state.", "r²SCAN+rVV10 puts Cu's and Ag's filled d levels too high, so such a compound's gap is typically 0.6 to 1.1 eV too narrow, and can close."], "structure": {"cell": {"a": 5.545, "b": 8.704, "c": 13.391}, "sites": [["Cs", "4a", 0.1475, 0.0701, 0.3369], ["Ag", "4a", 0.0474, 0.1309, 0.0566], ["S", "4a", 0.0812, 0.5616, 0.9173], ["S", "4a", 0.1294, 0.3626, 0.8321], ["S", "4a", 0.111, 0.6982, 0.6131], ["S", "4a", 0.2279, 0.8742, 0.1011]], "relaxed_in": "r²SCAN+rVV10", "starting_structure": "a guess, made by putting other elements into another crystal's structure, and relaxing or resizing it with learned potentials"}, "values": {"filled_shells": {"Cs 5p": {"electrons_per_atom": 6.0, "centre_eV": -8.13, "lower_mark_eV": -8.2, "upper_mark_eV": -7.6}, "Ag 4d": {"electrons_per_atom": 9.8, "centre_eV": -3.38, "lower_mark_eV": -4.6, "upper_mark_eV": -1.6}, "S 3p": {"electrons_per_atom": 4.4, "centre_eV": -3.43, "lower_mark_eV": -8.2, "upper_mark_eV": -0.6}}, "shares_within_0.3_eV_of_the_valence_band_top_percent": {"S 3p": 84, "Ag 4d": 10, "the rest": 6}, "shares_within_0.3_eV_of_the_conduction_band_bottom_percent": {"S 3p": 69, "Ag 4d": 1, "the rest": 29}, "shares_of_the_highest_filled_state_percent": {"S 3p": 84, "Ag 4d": 11, "the rest": 5}, "shares_of_the_lowest_empty_state_percent": {"S 3p": 67, "Ag 4d": 2, "the rest": 31}}, "ground_state": {"method": "r²SCAN+rVV10", "program": "our DFT code", "energy_above_hull_meV_per_atom": 4, "magnetic_order": "none"}, "notes_on_the_results": {"notes": ["The highest energy at which Cs 5p holds most of the states is −7.93 eV, and the next band begins 1.40 eV above that."]}, "run_times": {"this_property": ["Our DFT code, r²SCAN+rVV10 single point with density of states (24 atoms, 45 k-points, 350-point k-mesh for the density of states): 2.5 min on 16 vCPUs (Intel Xeon)."]}}